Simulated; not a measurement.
{"material": "P3₁21 Te(10-10) on Fm-3m KCl(100)", "family": "junctions of semiconductors and insulators", "design": {"substrate": "KCl", "film": "Te", "fit": 1}, "method": "One abrupt interface between two stoichiometric slabs in vacuum, at 0 K, with the film strained to the substrate. Indices are on the axes of each space group's standard setting. Each crystal was relaxed beforehand in r²SCAN+rVV10 in VASP. The learned potential PET-MAD ranked its faces and endings, and with D3 chose the arrangement, and but for magnetic metals and some other magnets set the film's thinning and inner displacements and each slab's far face, which DFT holds as they are. r²SCAN+rVV10 in our DFT code (PAW, 480 eV, dipole correction) relaxed up to 6 Å on each side of the interface, and the same atoms of each slab alone, for up to three pairs of endings. The values are those of the pair with the highest work of separation less the cost of its two cuts, which is the potential's less what the bare slabs gain in DFT. Band edges are those of the unstrained bulk crystals in HSE06, plus any spin–orbit shift from r²SCAN in VASP, lined up by the atoms' potentials in each slab's middle, and followed to the interface along any field there.", "check_against_measurements": {"summary": "The valence offsets were compared with published measurements on 103 pairs, whatever face was measured, and the conduction offsets on 40, many of them derived from measured gaps. They were 0.91 and 0.93 eV off (root mean square). Half of the valence offsets were within 0.38 eV, but 19 missed by over 1 eV, and the worst by 3.9 eV. Sorted afterwards, those with a face that is said to be made neutral by a partly filled plane, or with a warning of a field, did no better than predicting no change, and those with a gap of over 6 eV were about 1.2 eV off. The work and the dipole are unchecked. About a fifth of the library was added after this comparison: most of its magnets, ordered alloys and semimetals, every crystal of over 24 atoms, and those with Pr, Nd or a noble gas.", "properties": {"valence offset": {"bar": "missed, with a mean error in a change of 0.92 eV, against a bar of 0.35 and 1.76 for predicting no change", "least_change_taken_as_resolved": "0.95 eV"}, "conduction offset": {"bar": "missed, with a mean error in a change of 0.70 eV, against a bar of 0.35 and 1.42 for predicting no change", "least_change_taken_as_resolved": "0.95 eV"}}}, "known_limit": "Our DFT code often warns that a k-mesh, which is shifted off Γ, lacks the crystal's symmetry. For 107 bulk crystals with that warning, the HSE06 gaps were within 0.1 eV of VASP's. Its effect on the slabs is untested.", "warnings": ["Nothing tests how far the two crystals would react in time, or whether this interface could be grown. Other faces, endings or oxygen contents can give very different values."], "substrate": {"formula": "KCl", "space_group": "Fm-3m", "lattice_lengths_A": [6.24, 6.24, 6.24], "face": "(100)", "cells_in_the_ending": 1, "outer_planes_before_relaxing": "KCl, KCl at 3.1 Å", "on_the_relaxed_bare_face": "each element's outermost atom lies at a depth of 0.0 Å for Cl and 0.0 Å for K", "hse06_gap_eV": 6.59, "r2scan_rvv10_gap_without_spin_orbit_coupling_eV": 5.81, "spin_orbit_coupling_included": false, "bare_ionisation_energy_eV": 7.08, "bare_electron_affinity_eV": 0.49}, "film": {"formula": "Te", "space_group": "P3_121", "lattice_lengths_A": [4.467, 4.467, 5.95], "face": "(10-10)", "cells_in_the_ending": 1, "outer_planes_before_relaxing": "Te, Te at 1.0 Å, Te at 2.1 Å", "note": "The lattice lengths are the unstrained crystal's, and the bare levels the strained film's.", "hse06_gap_eV": 0.41, "r2scan_rvv10_gap_without_spin_orbit_coupling_eV": 0.34, "spin_orbit_coupling_included": true, "bare_ionisation_energy_eV": 4.68, "bare_electron_affinity_eV": 4.27}, "fit": "3 cells of Te(10-10) on 4 of KCl(100), with [1-210] along [011], in 77.9 Å² and 102 atoms; the film is strained by −1.1% and −1.2% in the plane and +1.6% along its normal", "values": {"valence_offset_eV": 2.87, "conduction_offset_eV": -3.31, "work_of_separation_J_per_m2": 0.21, "shortest_distance_across_A": 3.39, "interface_dipole_eV": 0.47, "alignment": "straddling (type I), with the lower conduction edge in Te and the higher valence edge in Te"}, "standard_errors": {}, "definitions": {"valence_offset_eV": "The film's valence edge less the substrate's.", "conduction_offset_eV": "The film's conduction edge less the substrate's.", "work_of_separation_J_per_m2": "The energy to part the interface into two relaxed slabs, with the film still strained.", "shortest_distance_across_A": "The shortest distance between an atom of the substrate and one of the film.", "interface_dipole_eV": "How far joining raises the film's levels against the substrate's, from where a common vacuum level puts them."}, "search": ["the learned potential PET-MAD, with D3's dispersion, relaxed 32 placings, and has a work of separation of 0.23 J/m² for this one", "KCl ends, before relaxing and in one cell of its face, in KCl, KCl at 3.1 Å", "Te ends, before relaxing and in one cell of its face, in Te, Te at 1.0 Å, Te at 2.1 Å", "Te is chiral, and the search may have laid it in either hand"], "other_endings": [], "bonding": "shortest distance across 3.39 Å (Te–Cl, the film's atom first); contacts within 1.17 times their covalent radii and 0.7 Å of both atoms' shortest: Te–K 3.9 per nm² at 3.60–3.98 Å", "structure": {"cell_A": [[4.413, 0.0, 0.0], [0.0, 17.65, 0.0], [0.0, 0.0, 53.76]], "symbols": "K Cl K Cl K Cl K Cl K Cl K Cl K Cl K Cl K Cl K Cl K Cl K Cl K Cl K Cl K Cl K Cl K Cl K Cl K Cl K Cl K Cl K Cl K Cl K Cl Te Te Te Te Te Te Te Te Te Te Te Te Te Te Te Te Te Te Te Te Te Te Te Te Te Te Te Te Te Te Te Te Te Te Te Te Te Te Te Te Te Te Te Te Te Te Te Te Te Te Te Te Te Te", "substrate_atoms": 48, "positions_from_the_learned_potential_A": [[2.21, 2.21, 6.62], [4.41, 0.0, 6.59], [0.01, 0.01, 9.71], [2.21, 2.21, 9.71], [2.21, 2.21, 12.83], [0.0, 0.0, 12.83], [0.0, 0.0, 15.95], [2.21, 2.21, 15.95], [2.21, 2.21, 19.09], [4.4, 17.64, 19.1], [4.36, 17.62, 22.24], [2.2, 2.25, 22.16], [2.21, 6.62, 6.62], [4.41, 4.41, 6.59], [0.01, 4.42, 9.71], [2.21, 6.62, 9.71], [2.21, 6.62, 12.83], [0.0, 4.41, 12.83], [0.0, 4.41, 15.95], [2.21, 6.62, 15.95], [2.21, 6.61, 19.03], [0.0, 4.4, 19.08], [0.03, 4.45, 22.27], [2.27, 6.62, 22.02], [2.21, 11.03, 6.62], [4.41, 8.83, 6.59], [0.01, 8.83, 9.71], [2.21, 11.03, 9.71], [2.21, 11.03, 12.83], [0.0, 8.83, 12.83], [0.0, 8.83, 15.95], [2.21, 11.03, 15.95], [2.2, 11.01, 19.08], [0.0, 8.82, 19.06], [0.01, 8.83, 22.22], [2.2, 10.99, 22.15], [2.21, 15.45, 6.62], [4.41, 13.24, 6.59], [0.01, 13.24, 9.71], [2.21, 15.45, 9.71], [2.21, 15.44, 12.83], [4.41, 13.24, 12.83], [4.41, 13.24, 15.95], [2.21, 15.44, 15.95], [2.19, 15.43, 19.11], [4.4, 13.23, 19.07], [4.34, 13.2, 22.18], [2.14, 15.41, 22.24], [3.75, 5.41, 47.17], [2.05, 3.41, 46.24], [3.8, 1.45, 45.1], [1.61, 5.24, 43.16], [4.27, 3.26, 42.14], [1.64, 1.29, 41.1], [3.85, 5.21, 39.24], [2.06, 3.26, 38.22], [3.85, 1.29, 37.17], [1.65, 5.21, 35.32], [4.27, 3.26, 34.29], [1.64, 1.29, 33.24], [3.85, 5.21, 31.39], [2.06, 3.26, 30.36], [3.82, 1.27, 29.32], [1.62, 5.04, 27.4], [4.3, 3.09, 26.23], [1.6, 1.06, 25.34], [3.75, 17.18, 47.17], [2.05, 15.17, 46.24], [3.8, 13.22, 45.1], [1.61, 17.01, 43.16], [4.27, 15.02, 42.14], [1.64, 13.06, 41.1], [3.85, 16.98, 39.24], [2.06, 15.02, 38.22], [3.85, 13.06, 37.17], [1.65, 16.98, 35.32], [4.27, 15.02, 34.29], [1.64, 13.06, 33.24], [3.85, 16.98, 31.39], [2.06, 15.02, 30.36], [3.81, 13.04, 29.31], [1.6, 16.86, 27.44], [4.25, 14.92, 26.33], [1.56, 12.94, 25.36], [3.75, 11.3, 47.17], [2.05, 9.29, 46.24], [3.8, 7.33, 45.1], [1.61, 11.12, 43.16], [4.27, 9.14, 42.14], [1.64, 7.18, 41.1], [3.85, 11.1, 39.24], [2.06, 9.14, 38.22], [3.85, 7.18, 37.17], [1.65, 11.1, 35.32], [4.27, 9.14, 34.29], [1.64, 7.18, 33.24], [3.85, 11.1, 31.39], [2.06, 9.14, 30.36], [3.81, 7.15, 29.32], [1.55, 10.95, 27.33], [4.2, 8.98, 26.24], [1.48, 6.95, 25.34]], "relaxed_positions_A": [[2.21, 2.21, 6.62], [4.41, 0.0, 6.59], [0.01, 0.01, 9.71], [2.21, 2.21, 9.71], [2.21, 2.21, 12.83], [0.0, 0.0, 12.83], [0.0, 0.0, 15.95], [2.21, 2.21, 15.95], [2.2, 2.21, 19.08], [4.4, 17.64, 19.11], [4.36, 17.61, 22.22], [2.21, 2.25, 22.2], [2.21, 6.62, 6.62], [4.41, 4.41, 6.59], [0.01, 4.42, 9.71], [2.21, 6.62, 9.71], [2.21, 6.62, 12.83], [0.0, 4.41, 12.83], [0.0, 4.41, 15.95], [2.21, 6.62, 15.95], [2.21, 6.61, 19.02], [0.0, 4.4, 19.09], [0.03, 4.45, 22.24], [2.27, 6.63, 22.05], [2.21, 11.03, 6.62], [4.41, 8.83, 6.59], [0.01, 8.83, 9.71], [2.21, 11.03, 9.71], [2.21, 11.03, 12.83], [0.0, 8.83, 12.83], [0.0, 8.83, 15.95], [2.21, 11.03, 15.95], [2.2, 11.02, 19.07], [0.0, 8.83, 19.07], [0.01, 8.84, 22.18], [2.2, 11.0, 22.18], [2.21, 15.45, 6.62], [4.41, 13.24, 6.59], [0.01, 13.24, 9.71], [2.21, 15.45, 9.71], [2.21, 15.44, 12.83], [4.41, 13.24, 12.83], [4.41, 13.24, 15.95], [2.21, 15.44, 15.95], [2.19, 15.44, 19.1], [4.4, 13.24, 19.07], [4.34, 13.2, 22.15], [2.14, 15.41, 22.29], [3.74, 5.37, 47.12], [2.05, 3.36, 46.19], [3.8, 1.41, 45.06], [1.61, 5.2, 43.11], [4.26, 3.21, 42.1], [1.63, 1.25, 41.05], [3.84, 5.17, 39.2], [2.05, 3.21, 38.17], [3.84, 1.25, 37.12], [1.64, 5.17, 35.27], [4.26, 3.21, 34.24], [1.63, 1.25, 33.19], [3.84, 5.17, 31.34], [2.05, 3.21, 30.31], [3.83, 1.24, 29.28], [1.62, 5.06, 27.39], [4.29, 3.11, 26.25], [1.6, 1.09, 25.33], [3.74, 17.14, 47.12], [2.05, 15.13, 46.19], [3.8, 13.17, 45.06], [1.61, 16.96, 43.11], [4.26, 14.98, 42.1], [1.63, 13.02, 41.05], [3.84, 16.94, 39.2], [2.05, 14.98, 38.17], [3.84, 13.02, 37.12], [1.64, 16.94, 35.27], [4.26, 14.98, 34.24], [1.63, 13.02, 33.19], [3.84, 16.94, 31.34], [2.05, 14.98, 30.31], [3.82, 13.0, 29.27], [1.61, 16.87, 27.42], [4.25, 14.94, 26.34], [1.56, 12.95, 25.35], [3.74, 11.25, 47.12], [2.05, 9.25, 46.19], [3.8, 7.29, 45.06], [1.61, 11.08, 43.11], [4.26, 9.1, 42.1], [1.63, 7.14, 41.05], [3.84, 11.05, 39.2], [2.05, 9.1, 38.17], [3.84, 7.14, 37.12], [1.64, 11.05, 35.27], [4.26, 9.1, 34.24], [1.63, 7.14, 33.19], [3.84, 11.05, 31.34], [2.05, 9.1, 30.31], [3.81, 7.11, 29.28], [1.57, 10.97, 27.33], [4.22, 9.0, 26.27], [1.51, 6.97, 25.34]], "largest_force_eV_per_A": 0.037}, "run_times": ["structure search with the learned potential PET-MAD and D3 (102 atoms): 111 s on 16 vCPUs (AMD EPYC).", "r²SCAN+rVV10 potentials and edges of a bulk crystal in our DFT code, 2 runs (2 to 3 atoms): 4 to 8 s each on 16 vCPUs (AMD EPYC).", "HSE06 band edges of a bulk crystal in our DFT code, 2 runs (2 to 3 atoms): 7 s each on 16 vCPUs (AMD EPYC).", "r²SCAN+rVV10 relaxation of a slab in our DFT code, 3 runs (48 to 102 atoms): 20 to 157 s each on 16 vCPUs (AMD EPYC).", "r²SCAN+rVV10 single point of a slab in our DFT code, 3 runs (48 to 102 atoms): 20 to 121 s each on 16 vCPUs (AMD EPYC)."]}